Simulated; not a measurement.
{"formula": "ZrSnTe3", "space_group": "Pnma", "property": "effective masses", "method": {"name": "r²SCAN+rVV10 without spin–orbit coupling or phonons, as the bare bands' conductivity masses, averaged over each edge's carriers at 300 K", "program": "The DFT code and BoltzTraP2 26.3.1", "known_error": "In our tests against HSE06 with spin–orbit coupling, r²SCAN's mean masses were 8% off for the electrons of 12 semiconductors and 13% off for the holes of nine, which were mostly too light."}, "notes": ["A carrier's mass is the harmonic mean over directions.", "The distance to the next band is the least at one k-point, among the states within 0.1 eV of the edge.", "Spin–orbit coupling on its heavy atoms can change the masses markedly.", "Coordinates of k are in the reciprocal axes of the conventional cell.", "The remaining notes are on the crystal's structure and ground state.", "The ground state's band edges weren't searched for again with spin–orbit coupling, so its gap with that may be too wide. The ground state's two gaps alone don't show whether spin–orbit coupling has inverted the bands.", "With spin–orbit coupling a gap in r²SCAN+rVV10 is usually too narrow, unless the bands are inverted, so it needn't be nearer the real one than the gap without."], "caution": "Some of these results are doubtful; see the notes after them.", "values": {"electron_mass_mₑ": 0.53, "electron_masses_by_direction_mₑ": {"along b": 0.19, "along a": 3.9, "along c": 5.0}, "electron_density_of_states_mass_mₑ": 2.0, "effective_density_of_conduction_states_at_300_K_per_cm3": 7.4e+19, "conduction_bottom_at": "zone-boundary point k = (0.5, 0, 0)", "distance_to_the_next_conduction_band_eV": 0.0, "hole_mass_mₑ": 0.86, "hole_masses_by_direction_mₑ": {"along b": 0.5, "along a": 0.84, "along c": 3.4}, "hole_density_of_states_mass_mₑ": 2.2, "effective_density_of_valence_states_at_300_K_per_cm3": 8.1e+19, "valence_top_at": "near k = (0.22, 0, 0.31)", "distance_to_the_next_valence_band_eV": 0.0}, "structure": {"cell": {"a": 10.41, "b": 4.1, "c": 15.469}, "sites": [["Zr", "4c", 0.1569, 0.25, 0.0465], ["Sn", "4c", 0.0573, 0.25, 0.6588], ["Te", "4c", 0.0151, 0.25, 0.8857], ["Te", "4c", 0.1693, 0.25, 0.4808], ["Te", "4c", 0.2647, 0.25, 0.2197]], "relaxed_in": "r²SCAN+rVV10", "starting_structure": "a guess, made by putting other elements into a known structure and scaling its cell"}, "ground_state": {"method": "r²SCAN+rVV10", "program": "dft", "energy_above_hull_meV_per_atom": 22, "magnetic_order": "none"}, "notes_on_the_results": {"notes": ["Two bands meet at the conduction bottom, to within 5 meV.", "With spin–orbit coupling the valence top is at Γ, so the holes' masses may differ from these.", "The remaining notes are on the crystal's structure and ground state.", "In r²SCAN+rVV10, a gap as narrow as this crystal's is often half the real one, or less."]}, "run_times": {"this_property": ["r²SCAN+rVV10 single point with band energies, 6 runs (20 atoms, 32 k-points): from 23 s (bands at 24 k-points) to 2.0 min (bands at 320 k-points) on 16 vCPUs, summing to 6.9 min.", "r²SCAN+rVV10 single point with band energies (20 atoms, 32 k-points, bands at 2 k-points): 48 s on 4 vCPUs (Intel Xeon).", "BoltzTraP2, band interpolation and Boltzmann transport (20 atoms, 9 bands, 550 irreducible k-points): 12 s on 4 vCPUs (AMD EPYC).", "Together these used 1.9 vCPU-hours."]}}